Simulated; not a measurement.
{"formula": "AlRhSe3", "space_group": "Pnma", "property": "effective masses", "method": {"name": "r²SCAN without spin–orbit coupling or phonons, as the bare bands' conductivity masses, averaged over each edge's carriers at 300 K", "program": "The DFT code and BoltzTraP2 26.3.1", "known_error": "We have no test on the edges of a gap that may lie between d levels, whose masses depend strongly on the functional."}, "notes": ["A carrier's mass is the harmonic mean over directions.", "The distance to the next band is the least at one k-point, among the states within 0.1 eV of the edge.", "Coordinates of k are in the reciprocal axes of the conventional cell.", "The remaining notes are on the crystal's structure and ground state.", "The gap in r²SCAN is typically 20 to 30% too narrow, by our tests."], "caution": "Some of these results are doubtful; see the notes after them.", "values": {"electron_mass_mₑ": 1.0, "electron_masses_by_direction_mₑ": {"along b": 0.87, "along a": 1.1, "along c": 1.2}, "electron_density_of_states_mass_mₑ": 1.8, "effective_density_of_conduction_states_at_300_K_per_cm3": 6e+19, "conduction_bottom_at": "Γ", "distance_to_the_next_conduction_band_eV": 0.0, "hole_mass_mₑ": 1.6, "hole_masses_by_direction_mₑ": {"along b": 1.4, "along a": 1.8, "along c": 1.9}, "hole_density_of_states_mass_mₑ": 2.3, "effective_density_of_valence_states_at_300_K_per_cm3": 8.5e+19, "valence_top_at": "Γ", "distance_to_the_next_valence_band_eV": 0.0}, "structure": {"cell": {"a": 10.104, "b": 3.773, "c": 12.385}, "sites": [["Al", "4c", 0.2363, 0.25, 0.2066], ["Rh", "4c", 0.4062, 0.25, 0.8918], ["Se", "4c", 0.2624, 0.25, 0.396], ["Se", "4c", 0.4056, 0.25, 0.6839], ["Se", "4c", 0.4322, 0.25, 0.0925]], "relaxed_in": "r²SCAN", "starting_structure": "a guess, made by putting other elements into another crystal's structure, and relaxing or resizing it with learned potentials"}, "ground_state": {"method": "r²SCAN", "program": "dft", "energy_above_hull_meV_per_atom": 2, "magnetic_order": "none"}, "notes_on_the_results": {"notes": ["HSE06 puts the valence top near k = (0.33, 0.14, 0.33), so the holes' masses may differ from these."]}, "run_times": {"this_property": ["r²SCAN single point with band energies, 6 runs (20 atoms, 20 k-points): from 14 s (bands at 32 k-points) to 52 s (bands at 320 k-points) on 16 vCPUs (AMD EPYC), summing to 3.3 min.", "BoltzTraP2, band interpolation and Boltzmann transport (20 atoms, 13 bands, 511 irreducible k-points): 23 s on 4 vCPUs (AMD EPYC).", "Together these used 54 vCPU-minutes."]}}